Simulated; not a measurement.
{"formula": "IrPd5", "space_group": "Cmmm", "property": "magnetocrystalline anisotropy and orbital moments", "method": {"name": "r²SCAN with spin–orbit coupling, in the projected form, by second variation, summed by tetrahedra", "program": "dft", "known_error": "On 20 ferromagnetic metals in our tests, given their measured structures and orders, it had the measured easy direction for 16 and the anisotropy constant within a factor of two for 10, but another order can reverse its sign. r²SCAN has no unique form for spins that can tilt. On 60 random magnets with small cells, in the DFT code but with smearing, older PAW data and coarser k-meshes, the spin–orbit part in its multicollinear form, which we trust less, differed from the projected form's by a median of 21%, and had the other sign for 6. In the projected form, second variation came within 10% of self-consistent runs for 56 of the 58 of those that had both."}, "notes": ["The anisotropy field is 2K/M, the magnetic hardness is √(K/μ₀M²), and the bound on the energy product is for a coercivity as large as that field.", "With so heavy an element, second variation can be a third off a self-consistent result.", "The anisotropy is for 0 K, and includes the dipolar energy. We haven't tested the orbital moments against measurements.", "An element's sites are numbered as they come in the structure.", "The remaining notes are on the crystal's structure and ground state.", "The magnetic orders were compared without spin–orbit coupling, which is strong on Ir, and can change which is lowest."], "caution": "The crystal's structure or ground state is in some doubt; see the notes after the results.", "structure": {"cell": {"a": 3.913, "b": 11.666, "c": 3.886}, "sites": [["Ir", "2a", 0, 0, 0], ["Pd", "2c", 0.5, 0, 0.5], ["Pd", "4i", 0, 0.3355, 0], ["Pd", "4j", 0, 0.164, 0.5]], "relaxed_in": "r²SCAN", "starting_structure": "a guess, made by putting other elements into a known structure and scaling its cell"}, "values": {"anisotropy_constant_MJ_per_m3": 1.44, "anisotropy_energy_meV_per_magnetic_atom": 0.8, "easy_axis": "b", "hard_axis": "a", "direction_is_clear_of_the_k_point_error": true, "anisotropy_field_T": 14, "magnetic_hardness_parameter": 5.28, "bound_on_the_energy_product_kJ_per_m3": 13, "spin_magnetisation_T": 0.25, "orbital_moments_μB": {"spins along b": {"Ir": 0.183, "Pd1": 0.014, "Pd2": 0.022, "Pd3": 0.03}, "spins along c": {"Ir": 0.158, "Pd1": 0.041, "Pd2": 0.015, "Pd3": 0.039}}}, "ground_state": {"method": "r²SCAN", "program": "dft", "energy_above_hull_meV_per_atom": 100, "magnetic_order": "ferromagnetic", "kind_of_order_is_decided_in_this_method": false}, "notes_on_the_results": {"notes": ["Spin–orbit coupling is added to the collinear state by second variation. In r²SCAN the spin moments within atomic spheres are Ir 0.71, Pd1 0.24, Pd2 0.23, Pd3 0.28 μB.", "The easiest direction is b. Spins along c cost 0.80 meV per magnetic atom more, and along a, the hardest, 1.97. The barrier between the first two is K = 1.44 MJ/m³, to within about 0.45 from the k-points and how they are summed.", "In meV per magnetic atom, the energy along c less that along b is made of +1.30 from spin–orbit coupling in second variation with smearing, −0.50 from removing the smearing and +0.00 from the dipolar fields between the atoms (without a sample's shape). Half the change in each element's spin–orbit energy is Ir +1.85, Pd +0.38. That splits what two elements cause together equally between them, and would add up to the first part if second order were exact. Here the shares add up to +2.23, which is far from it, so they are at best a rough guide to which element causes the anisotropy.", "Orbital moments are means over a site's atoms, projected on orthogonalised (Löwdin) atomic orbitals, in second variation, and positive where parallel to the atom's spin.", "The dipolar part is summed over the spin density of the run without spin–orbit coupling. It leaves out each atom's field on itself, taking an atom to be all the points that lie nearest to it.", "In its projected form, r²SCAN sees the spin density only along the direction that is being tested, so a tilt of the spins away from that direction has no exchange field.", "The moments in this calculation differ from the ground state's by up to 0.21 μB, so it may be in another electronic state, with another anisotropy.", "The finest k-mesh has 16,200 points. The directions' energies are summed on it by tetrahedra, which have no smearing but converge more slowly with the k-mesh. The density, the spin and orbital moments and the elements' shares have a Gaussian smearing of 0.1 eV. The PAW data and the cutoff, of 627 eV, are the defaults of the DFT code.", "The remaining notes are on the crystal's structure and ground state.", "The magnetic order is undecided, since the lowest states are too close to rank with confidence. DFT often gives a metal weak moments that the real one lacks, so this one's may not be real.", "Spin–orbit coupling takes the ground state's largest spin moment from 0.62 to 0.22 μB."]}, "run_times": {"this_property": ["r²SCAN single point (6 atoms, 600 k-points, spin-polarised): 32 s on 4 vCPUs (Intel Xeon).", "NumPy and SciPy, dipolar sum over the spin density: 3 s on 4 vCPUs (Intel Xeon).", "r²SCAN single point with force-theorem magnetic anisotropy, continued from the converged state, 2 runs (6 atoms, 600 k-points, spin-polarised): 4.0 min (4,800-point k-mesh for the non-self-consistent bands) and 8.9 min (16,200-point k-mesh for the non-self-consistent bands) on 4 vCPUs (Intel Xeon).", "Together these used 54 vCPU-minutes."]}}